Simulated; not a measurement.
{"material": "Fm-3m Pd(100) on R3c LiNbO₃(11-20)", "family": "metals on semiconductors and insulators", "design": {"substrate": "LiNbO3", "film": "Pd", "fit": 1}, "method": "One abrupt interface between two stoichiometric slabs in vacuum, at 0 K, with the film strained to the substrate. Indices are on the axes of each space group's standard setting. Each crystal was relaxed beforehand in r²SCAN+rVV10 in VASP. The learned potential PET-MAD ranked its faces and endings, and with D3 chose the arrangement, and but for magnetic metals and some other magnets set the film's thinning and inner displacements and each slab's far face, which DFT holds as they are. r²SCAN+rVV10 in our DFT code (PAW, 480 eV, dipole correction) relaxed up to 6 Å on each side of the interface, and the same atoms of each slab alone, for up to three pairs of endings. The values are those of the pair with the highest work of separation less the cost of its two cuts, which is the potential's less what the bare slabs gain in DFT. Band edges are those of the unstrained bulk crystals in HSE06, plus any spin–orbit shift from r²SCAN in VASP, lined up by the atoms' potentials in each slab's middle, and followed to the interface along any field there.", "check_against_measurements": {"summary": "The barriers were compared with published measurements on 249 pairs, whatever face was measured and with a pair's two barriers related by its measured gap, and were 0.45 eV off for electrons and 0.53 for holes (root mean square), with the largest misses on wide gaps. Their differences between two substrates under one metal beat predicting none, though for electrons only narrowly without the gaps of over 5 eV, but those between two metals on one substrate didn't: they were 0.44 eV off against 0.38, though 70% of those measured at 0.2 eV or more had the right sign. The works were compared with those of 62 pairs, mostly from liquid drops on ceramics or glass and then raised by 28% (the median by which the solid metals' calculated surface energies exceed their liquids' measured surface tensions), and were 0.76 J/m² too high on average, most of all on nitrides, SiC and diamond, and their differences were worse than predicting none (1.04 against 0.54 J/m²). The dipole is unchecked. Where two metals' barriers were calculated to differ by 0.65 eV or more, the measured difference was typically a third of that, so a ranking of metals is the calculation's, and may not hold in real contacts. The 25 electron barriers that were calculated at 0.6 eV or less, with 1.5 eV or more for holes, were 0.5 eV too low on average. About a fifth of the library was added after this comparison: most of its magnets, ordered alloys and semimetals, every crystal of over 24 atoms, and those with Pr, Nd or a noble gas. Eleven electron barriers with those metals, seven of them Cr's, were then 0.77 eV off, or 0.43 without Cr on BN, which was 2.2 eV too low. Three more were stopped unfinished.", "properties": {"electron barrier": {"bar": "missed, with an error in a change of substrate of 0.63 eV, against a bar of 0.40 and 1.31 for predicting no change", "least_change_taken_as_resolved": "0.65 eV"}, "hole barrier": {"bar": "missed, with an error in a change of substrate of 0.80 eV, against a bar of 0.40 and 1.71 for predicting no change", "least_change_taken_as_resolved": "0.8 eV"}}, "failed": {"a barrier's change between two metals on one substrate": "an error of 0.44 eV, against a bar of 0.40 and 0.38 for predicting no change", "work of separation": "an error in a change of 1.04 J/m², against a bar of 0.45 and 0.54 for predicting no change"}}, "known_limit": "Against measurements of liquid metals on crystals with a gap, this method's works of separation did worse than predicting no change. They are those of ideal, clean faces, and can be many times the measured ones, above all on diamond, SiC and nitrides. Our DFT code often warns that a k-mesh, which is shifted off Γ, lacks the crystal's symmetry. For 107 bulk crystals with that warning, the HSE06 gaps were within 0.1 eV of VASP's. Its effect on the slabs is untested.", "warnings": ["Nothing tests how far the two crystals would react in time, or whether this interface could be grown. Other faces, endings or oxygen contents can give very different values."], "substrate": {"formula": "LiNbO3", "space_group": "R3c", "lattice_lengths_A": [5.112, 5.112, 13.817], "face": "(11-20)", "cells_in_the_ending": 1, "outer_planes_before_relaxing": "O₂, O at 0.3 Å, Li₂Nb₂ at 1.0 Å, O₂ at 1.8 Å", "on_the_relaxed_bare_face": "each element's outermost atom lies at a depth of 0.0 Å for O, 0.7 Å for Li and 0.9 Å for Nb", "hse06_gap_eV": 5.04, "r2scan_rvv10_gap_without_spin_orbit_coupling_eV": 4.02, "spin_orbit_coupling_included": true, "bare_ionisation_energy_eV": 8.28, "bare_electron_affinity_eV": 3.24}, "film": {"formula": "Pd", "space_group": "Fm-3m", "lattice_lengths_A": [3.897, 3.897, 3.897], "face": "(100)", "cells_in_the_ending": 1, "outer_planes_before_relaxing": "Pd, Pd at 1.9 Å", "note": "The lattice lengths are the unstrained crystal's, and the bare levels the strained film's.", "bare_work_function_eV": 5.19}, "fit": "11 cells of Pd(100) on 2 of LiNbO₃(11-20), with [01-2] along [1-100], in 81.6 Å² and 226 atoms; the film is strained by +2.0% and −4.3% in the plane and +1.8% along its normal", "values": {"electron_barrier_eV": 1.65, "hole_barrier_eV": 3.39, "work_of_separation_J_per_m2": 1.23, "shortest_distance_across_A": 2.04, "interface_dipole_eV": 0.31}, "standard_errors": {"work_of_separation_J_per_m2": 0.08, "electron_barrier_eV": 0.1, "hole_barrier_eV": 0.1, "interface_dipole_eV": 0.34, "shortest_distance_across_A": 0.01}, "definitions": {"electron_barrier_eV": "The substrate's conduction edge less the Fermi level.", "hole_barrier_eV": "The Fermi level less the substrate's valence edge.", "work_of_separation_J_per_m2": "The energy to part the interface into two relaxed slabs, with the film still strained.", "shortest_distance_across_A": "The shortest distance between an atom of the substrate and one of the film.", "interface_dipole_eV": "How far joining raises the film's levels against the substrate's, from where a common vacuum level puts them.", "standard_errors": "Rough allowances for tied endings, a field in a slab, charge in r²SCAN's bands or a semimetal's gap on the k-mesh. They aren't statistical, and leave out the method's own error."}, "search": ["the learned potential PET-MAD, with D3's dispersion, relaxed 32 placings of 2 pairs of endings, and has a work of separation of 1.31 J/m² for this one", "LiNbO₃ ends, before relaxing and in one cell of its face, in O₂, O at 0.3 Å, Li₂Nb₂ at 1.0 Å, O₂ at 1.8 Å"], "other_endings": ["in the same DFT with LiNbO₃ ending in O, O at 0.7 Å, O at 1.0 Å, Li₂Nb₂ at 1.7 Å (the cut goes through a plane of O₃, and leaves it partly filled, with O), which ranks 0.02 J/m² behind: electron barrier 1.44 eV, hole barrier 3.59 eV, dipole −0.36 eV and work of separation 1.07 J/m², with a bare ionisation energy of 9.15 eV for LiNbO₃ and Pd–O nearest across (its joined cell's furthest atom, of O, moved 1.49 Å; less sure, for a rearranged joined cell)", "another pair of endings ties with the first, in this ranking or in the potential's alone, so its values could have come first"], "bonding": "shortest distance across 2.04 Å (Pd–O, the film's atom first); contacts within 1.17 times their covalent radii and 0.7 Å of both atoms' shortest: Pd–O 9.8 per nm² at 2.04–2.31 Å, Pd–Nb 4.9 per nm² at 2.60–2.95 Å, Pd–Li 3.7 per nm² at 2.82–3.10 Å", "structure": {"cell_A": [[-4.778, 7.455, 0.0], [-6.163, -7.455, 0.0], [0.0, 0.0, 44.8]], "symbols": "O O O Li Li Nb Nb O O O O O O Li Li Nb Nb O O O O O O Li Li Nb Nb O O O O O O Li Li Nb Nb O O O O O O Li Li Nb Nb O O O O O O Li Li Nb Nb O O O O O O Li Li Nb Nb O O O O O O Li Li Nb Nb O O O O O O Li Li Nb Nb O O O O O O Li Li Nb Nb O O O O O O Li Li Nb Nb O O O O O O Li Li Nb Nb O O O O O O Li Li Nb Nb O O O O O O Li Li Nb Nb O O O O O O Li Li Nb Nb O O O O O O Li Li Nb Nb O O O Pd Pd Pd Pd Pd Pd Pd Pd Pd Pd Pd Pd Pd Pd Pd Pd Pd Pd Pd Pd Pd Pd Pd Pd Pd Pd Pd Pd Pd Pd Pd Pd Pd Pd Pd Pd Pd Pd Pd Pd Pd Pd Pd Pd Pd Pd Pd Pd Pd Pd Pd Pd Pd Pd Pd Pd Pd Pd Pd Pd Pd Pd Pd Pd Pd Pd", "substrate_atoms": 160, "positions_from_the_learned_potential_A": [[-6.89, -0.92, 6.76], [-3.0, 2.19, 6.89], [-4.89, 4.11, 7.0], [-8.11, -3.66, 7.53], [-2.64, 0.3, 7.51], [-4.55, 2.32, 7.8], [-4.82, 5.93, 7.68], [-4.74, 0.36, 7.84], [-8.93, -2.02, 8.53], [-7.12, -4.77, 8.74], [-3.76, 2.8, 9.43], [-6.18, -1.84, 9.37], [-2.19, 0.34, 9.56], [-5.6, -0.09, 10.4], [-5.21, 3.83, 10.32], [-8.13, -1.64, 10.16], [-2.07, 2.08, 10.24], [-7.93, -3.35, 10.9], [-6.49, -5.72, 11.17], [-9.52, -0.95, 11.21], [-6.73, -0.99, 11.82], [-3.04, 1.81, 11.9], [-4.49, 4.07, 12.15], [-8.55, -3.73, 12.81], [-2.73, 0.0, 12.81], [-4.92, 2.1, 12.81], [-4.58, 5.83, 12.81], [-4.84, 0.35, 13.48], [-8.84, -1.94, 13.72], [-7.07, -4.7, 13.8], [-3.65, 2.76, 14.38], [-6.11, -1.94, 14.47], [-2.1, 0.35, 14.71], [-5.47, 0.0, 15.37], [-5.12, 3.73, 15.37], [-8.0, -1.62, 15.37], [-2.19, 2.1, 15.37], [-7.92, -3.38, 16.03], [-6.45, -5.66, 16.27], [-9.46, -0.97, 16.36], [-6.73, -0.97, 16.94], [-3.03, 1.79, 17.02], [-4.49, 4.07, 17.26], [-8.55, -3.73, 17.93], [-2.73, 0.0, 17.93], [-4.92, 2.1, 17.93], [-4.58, 5.83, 17.93], [-4.84, 0.35, 18.59], [-8.84, -1.94, 18.83], [-7.07, -4.7, 18.92], [-3.65, 2.76, 19.49], [-6.11, -1.94, 19.58], [-2.1, 0.35, 19.82], [-5.47, 0.0, 20.48], [-5.12, 3.73, 20.48], [-8.0, -1.62, 20.48], [-2.19, 2.1, 20.48], [-7.92, -3.38, 21.15], [-6.45, -5.68, 21.4], [-9.48, -0.98, 21.49], [-6.76, -0.95, 22.09], [-3.02, 1.82, 22.14], [-4.52, 4.09, 22.42], [-2.41, 3.61, 23.06], [-2.77, 0.08, 22.97], [-4.9, 2.13, 23.06], [-4.61, 5.85, 23.04], [-4.82, 0.34, 23.67], [-8.82, -2.02, 23.88], [-7.07, -4.76, 24.04], [-3.57, 2.7, 24.65], [-6.0, -1.89, 24.76], [-2.12, 0.34, 24.84], [-5.36, 0.19, 25.52], [-5.02, 3.68, 25.6], [-7.92, -1.65, 25.43], [-2.06, 2.06, 25.73], [-7.69, -3.43, 26.18], [-6.43, -5.82, 26.3], [-9.35, -1.21, 26.56], [-1.42, -0.92, 6.76], [-8.47, 2.19, 6.89], [-5.58, -3.34, 7.0], [-7.41, 3.79, 7.53], [-8.11, 0.3, 7.51], [-5.24, -5.13, 7.8], [-5.51, -1.53, 7.68], [-10.21, 0.36, 7.84], [-3.46, -2.02, 8.53], [-6.42, 2.68, 8.74], [-4.46, -4.66, 9.43], [-5.49, 5.62, 9.37], [-7.66, 0.34, 9.56], [-0.13, -0.09, 10.4], [-5.9, -3.63, 10.32], [-2.66, -1.64, 10.16], [-7.54, 2.08, 10.24], [-7.24, 4.1, 10.9], [-5.8, 1.73, 11.17], [-4.05, -0.95, 11.21], [-1.26, -0.99, 11.82], [-8.51, 1.81, 11.9], [-5.18, -3.38, 12.15], [-7.86, 3.73, 12.81], [-8.2, 0.0, 12.81], [-5.61, -5.35, 12.81], [-5.27, -1.62, 12.81], [-10.31, 0.35, 13.48], [-3.37, -1.94, 13.72], [-6.38, 2.76, 13.8], [-4.34, -4.7, 14.38], [-5.41, 5.52, 14.47], [-7.57, 0.35, 14.71], [-10.94, 0.0, 15.37], [-5.81, -3.73, 15.37], [-2.53, -1.62, 15.37], [-7.66, 2.1, 15.37], [-7.22, 4.07, 16.03], [-5.76, 1.79, 16.27], [-3.99, -0.97, 16.36], [-1.26, -0.97, 16.94], [-8.5, 1.79, 17.02], [-5.18, -3.38, 17.26], [-7.86, 3.73, 17.93], [-8.2, 0.0, 17.93], [-5.61, -5.35, 17.93], [-5.27, -1.62, 17.93], [-10.31, 0.35, 18.59], [-3.37, -1.94, 18.83], [-6.38, 2.76, 18.92], [-4.34, -4.7, 19.49], [-5.41, 5.52, 19.58], [-7.57, 0.35, 19.82], [-10.94, 0.0, 20.48], [-5.81, -3.73, 20.48], [-2.53, -1.62, 20.48], [-7.66, 2.1, 20.48], [-7.22, 4.07, 21.15], [-5.75, 1.8, 21.41], [-4.01, -0.97, 21.48], [-1.29, -0.96, 22.08], [-8.48, 1.8, 22.14], [-5.22, -3.38, 22.39], [-7.88, 3.65, 23.04], [-8.26, 0.04, 22.98], [-5.59, -5.36, 23.05], [-5.28, -1.61, 23.0], [-10.22, 0.31, 23.69], [-3.37, -1.99, 23.88], [-6.42, 2.75, 24.01], [-4.29, -4.74, 24.61], [-5.38, 5.6, 24.79], [-7.57, 0.31, 25.12], [-10.64, -0.05, 25.56], [-5.79, -3.91, 25.56], [-2.58, -1.49, 25.45], [-7.55, 2.17, 25.7], [-7.3, 4.17, 26.22], [-5.73, 1.94, 26.27], [-3.97, -0.76, 26.47], [-5.48, -4.91, 38.04], [-8.61, 1.53, 36.08], [-5.47, -4.91, 34.11], [-8.6, 1.53, 32.14], [-5.49, -4.87, 30.16], [-8.58, 1.6, 28.1], [-1.86, 1.87, 38.04], [-6.38, -6.61, 36.08], [-1.86, 1.87, 34.11], [-6.38, -6.59, 32.13], [-1.86, 1.83, 30.13], [-6.33, -6.62, 28.18], [-8.77, -2.88, 38.04], [-7.12, -3.89, 36.08], [-8.76, -2.87, 34.11], [-7.12, -3.89, 32.14], [-8.76, -2.88, 30.2], [-7.12, -3.78, 28.22], [-9.51, -0.17, 38.04], [-7.86, -1.18, 36.08], [-9.51, -0.16, 34.11], [-7.87, -1.17, 32.14], [-9.54, -0.12, 30.17], [-7.88, -1.04, 28.23], [-3.67, -1.52, 38.04], [-6.8, 4.92, 36.08], [-3.66, -1.52, 34.11], [-6.8, 4.92, 32.14], [-3.64, -1.52, 30.18], [-6.79, 4.97, 28.17], [-4.41, 1.19, 38.04], [-2.77, 0.17, 36.08], [-4.41, 1.19, 34.11], [-2.75, 0.17, 32.14], [-4.38, 1.19, 30.17], [-2.72, 0.25, 28.01], [-5.16, 3.9, 38.04], [-3.51, 2.88, 36.08], [-5.15, 3.9, 34.11], [-3.5, 2.87, 32.14], [-5.13, 3.92, 30.16], [-3.45, 2.83, 28.1], [-1.12, -0.84, 38.04], [-4.25, 5.59, 36.08], [-1.11, -0.84, 34.11], [-4.25, 5.6, 32.14], [-1.12, -0.85, 30.11], [-4.25, 5.45, 28.19], [-6.22, -2.2, 38.04], [-4.57, -3.22, 36.08], [-6.21, -2.2, 34.11], [-4.57, -3.22, 32.15], [-6.22, -2.17, 30.2], [-4.54, -3.26, 28.24], [-6.96, 0.51, 38.04], [-5.32, -0.51, 36.08], [-6.96, 0.52, 34.11], [-5.3, -0.5, 32.15], [-6.95, 0.51, 30.18], [-5.31, -0.58, 28.23], [-7.71, 3.22, 38.04], [-6.06, 2.21, 36.08], [-7.7, 3.23, 34.11], [-6.05, 2.22, 32.14], [-7.68, 3.2, 30.18], [-6.0, 2.19, 28.25]], "relaxed_positions_A": [[-6.89, -0.92, 6.76], [-3.0, 2.19, 6.89], [-4.89, 4.11, 7.0], [-8.11, -3.66, 7.53], [-2.64, 0.3, 7.51], [-4.55, 2.32, 7.8], [-4.82, 5.93, 7.68], [-4.74, 0.36, 7.84], [-8.93, -2.02, 8.53], [-7.12, -4.77, 8.74], [-3.76, 2.8, 9.43], [-6.18, -1.84, 9.37], [-2.19, 0.34, 9.56], [-5.6, -0.09, 10.4], [-5.21, 3.83, 10.32], [-8.13, -1.64, 10.16], [-2.07, 2.08, 10.24], [-7.93, -3.35, 10.9], [-6.49, -5.72, 11.17], [-9.52, -0.95, 11.21], [-6.73, -0.99, 11.82], [-3.04, 1.81, 11.9], [-4.49, 4.07, 12.15], [-8.55, -3.73, 12.81], [-2.73, 0.0, 12.81], [-4.92, 2.1, 12.81], [-4.58, 5.83, 12.81], [-4.84, 0.35, 13.48], [-8.84, -1.94, 13.72], [-7.07, -4.7, 13.8], [-3.65, 2.76, 14.38], [-6.11, -1.94, 14.47], [-2.1, 0.35, 14.71], [-5.47, 0.0, 15.37], [-5.12, 3.73, 15.37], [-8.0, -1.62, 15.37], [-2.19, 2.1, 15.37], [-7.92, -3.38, 16.03], [-6.45, -5.66, 16.27], [-9.46, -0.97, 16.36], [-6.73, -0.97, 16.94], [-3.03, 1.79, 17.02], [-4.49, 4.07, 17.26], [-8.55, -3.73, 17.93], [-2.73, 0.0, 17.93], [-4.92, 2.1, 17.93], [-4.58, 5.83, 17.93], [-4.84, 0.35, 18.59], [-8.84, -1.94, 18.83], [-7.07, -4.7, 18.92], [-3.65, 2.76, 19.49], [-6.11, -1.94, 19.58], [-2.1, 0.35, 19.82], [-5.47, 0.0, 20.48], [-5.12, 3.73, 20.48], [-8.0, -1.62, 20.48], [-2.19, 2.1, 20.48], [-7.92, -3.38, 21.15], [-6.45, -5.67, 21.41], [-9.49, -1.0, 21.47], [-6.76, -0.96, 22.07], [-3.03, 1.81, 22.13], [-4.52, 4.08, 22.41], [-2.41, 3.61, 23.07], [-2.75, 0.09, 23.01], [-4.92, 2.13, 23.08], [-4.62, 5.85, 23.05], [-4.83, 0.33, 23.66], [-8.84, -2.01, 23.88], [-7.09, -4.76, 24.04], [-3.59, 2.69, 24.65], [-6.03, -1.9, 24.74], [-2.15, 0.34, 24.91], [-5.41, 0.15, 25.5], [-5.07, 3.68, 25.61], [-7.95, -1.63, 25.43], [-2.1, 2.1, 25.8], [-7.68, -3.42, 26.18], [-6.47, -5.82, 26.31], [-9.4, -1.23, 26.54], [-1.42, -0.92, 6.76], [-8.47, 2.19, 6.89], [-5.58, -3.34, 7.0], [-7.41, 3.79, 7.53], [-8.11, 0.3, 7.51], [-5.24, -5.13, 7.8], [-5.51, -1.53, 7.68], [-10.21, 0.36, 7.84], [-3.46, -2.02, 8.53], [-6.42, 2.68, 8.74], [-4.46, -4.66, 9.43], [-5.49, 5.62, 9.37], [-7.66, 0.34, 9.56], [-0.13, -0.09, 10.4], [-5.9, -3.63, 10.32], [-2.66, -1.64, 10.16], [-7.54, 2.08, 10.24], [-7.24, 4.1, 10.9], [-5.8, 1.73, 11.17], [-4.05, -0.95, 11.21], [-1.26, -0.99, 11.82], [-8.51, 1.81, 11.9], [-5.18, -3.38, 12.15], [-7.86, 3.73, 12.81], [-8.2, 0.0, 12.81], [-5.61, -5.35, 12.81], [-5.27, -1.62, 12.81], [-10.31, 0.35, 13.48], [-3.37, -1.94, 13.72], [-6.38, 2.76, 13.8], [-4.34, -4.7, 14.38], [-5.41, 5.52, 14.47], [-7.57, 0.35, 14.71], [-10.94, 0.0, 15.37], [-5.81, -3.73, 15.37], [-2.53, -1.62, 15.37], [-7.66, 2.1, 15.37], [-7.22, 4.07, 16.03], [-5.76, 1.79, 16.27], [-3.99, -0.97, 16.36], [-1.26, -0.97, 16.94], [-8.5, 1.79, 17.02], [-5.18, -3.38, 17.26], [-7.86, 3.73, 17.93], [-8.2, 0.0, 17.93], [-5.61, -5.35, 17.93], [-5.27, -1.62, 17.93], [-10.31, 0.35, 18.59], [-3.37, -1.94, 18.83], [-6.38, 2.76, 18.92], [-4.34, -4.7, 19.49], [-5.41, 5.52, 19.58], [-7.57, 0.35, 19.82], [-10.94, 0.0, 20.48], [-5.81, -3.73, 20.48], [-2.53, -1.62, 20.48], [-7.66, 2.1, 20.48], [-7.22, 4.07, 21.15], [-5.76, 1.8, 21.41], [-4.01, -0.99, 21.47], [-1.29, -0.96, 22.07], [-8.49, 1.8, 22.13], [-5.22, -3.39, 22.39], [-7.89, 3.65, 23.06], [-8.23, 0.07, 23.02], [-5.61, -5.36, 23.07], [-5.28, -1.62, 23.01], [-10.24, 0.31, 23.68], [-3.39, -1.99, 23.89], [-6.43, 2.75, 24.01], [-4.3, -4.76, 24.62], [-5.4, 5.6, 24.77], [-7.59, 0.3, 25.1], [-10.69, -0.04, 25.56], [-5.79, -3.91, 25.59], [-2.61, -1.48, 25.48], [-7.57, 2.17, 25.75], [-7.23, 4.15, 26.21], [-5.75, 1.87, 26.26], [-4.04, -0.83, 26.49], [-5.47, -4.9, 38.06], [-8.6, 1.54, 36.1], [-5.46, -4.9, 34.13], [-8.59, 1.55, 32.16], [-5.48, -4.86, 30.18], [-8.57, 1.62, 28.09], [-1.86, 1.88, 38.06], [-6.37, -6.59, 36.1], [-1.85, 1.88, 34.13], [-6.37, -6.58, 32.15], [-1.84, 1.86, 30.16], [-6.31, -6.6, 28.2], [-8.76, -2.87, 38.06], [-7.12, -3.88, 36.1], [-8.76, -2.86, 34.13], [-7.12, -3.88, 32.17], [-8.76, -2.86, 30.22], [-7.12, -3.76, 28.24], [-9.51, -0.15, 38.06], [-7.86, -1.17, 36.1], [-9.5, -0.15, 34.13], [-7.86, -1.15, 32.17], [-9.52, -0.1, 30.19], [-7.88, -1.03, 28.23], [-3.66, -1.51, 38.06], [-6.79, 4.93, 36.1], [-3.66, -1.51, 34.13], [-6.78, 4.93, 32.16], [-3.64, -1.5, 30.21], [-6.8, 4.98, 28.17], [-4.41, 1.2, 38.06], [-2.76, 0.18, 36.1], [-4.4, 1.2, 34.13], [-2.73, 0.18, 32.17], [-4.37, 1.19, 30.2], [-2.72, 0.28, 28.03], [-5.15, 3.91, 38.06], [-3.5, 2.89, 36.1], [-5.14, 3.92, 34.13], [-3.49, 2.89, 32.16], [-5.13, 3.92, 30.18], [-3.45, 2.85, 28.11], [-1.11, -0.83, 38.06], [-4.25, 5.61, 36.1], [-1.11, -0.83, 34.13], [-4.25, 5.62, 32.16], [-1.11, -0.84, 30.14], [-4.26, 5.48, 28.22], [-6.21, -2.19, 38.06], [-4.57, -3.21, 36.1], [-6.21, -2.18, 34.13], [-4.56, -3.21, 32.17], [-6.21, -2.16, 30.23], [-4.55, -3.24, 28.24], [-6.96, 0.52, 38.06], [-5.31, -0.49, 36.1], [-6.95, 0.53, 34.13], [-5.29, -0.48, 32.18], [-6.93, 0.52, 30.19], [-5.3, -0.58, 28.23], [-7.7, 3.23, 38.06], [-6.05, 2.22, 36.1], [-7.69, 3.24, 34.13], [-6.04, 2.23, 32.16], [-7.67, 3.22, 30.2], [-5.98, 2.19, 28.26]], "largest_force_eV_per_A": 0.078}, "run_times": ["structure search with the learned potential PET-MAD and D3 (226 atoms): 785 s on 16 vCPUs (AMD EPYC).", "r²SCAN+rVV10 potentials and edges of a bulk crystal in our DFT code (10 atoms): 6 s on 16 vCPUs (AMD EPYC).", "HSE06 band edges of a bulk crystal in our DFT code (10 atoms): 9 s on 16 vCPUs (AMD EPYC).", "r²SCAN+rVV10 relaxation of a slab in our DFT code, 5 runs (66 to 226 atoms): 38 to 866 s each on 16 vCPUs (Intel Xeon).", "r²SCAN+rVV10 single point of a slab in our DFT code, 2 runs (226 atoms): 346 to 348 s each on 60 vCPUs (Intel Xeon).", "r²SCAN+rVV10 single point of a slab in our DFT code, 3 runs (66 to 160 atoms): 112 to 170 s each on 16 vCPUs (Intel Xeon)."]}